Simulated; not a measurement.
{"formula": "Zr5ZnAs3", "space_group": "P6_3/mcm", "property": "plasma frequency and Fermi velocity", "method": {"name": "r²SCAN", "program": "The DFT code and BoltzTraP2 26.3.1", "known_error": "In our tests on 28 metals, its plasma frequencies missed the measured ones by 13% in the median and were mostly too high, most of all in the magnets Fe and FeSn, at 1.7 and 2.6 times the measured."}, "notes": ["BoltzTraP2 interpolated the bands from 360 irreducible k-points. The sums over the Fermi surface are at 300 K, without spin–orbit coupling. The plasma frequency is Drude's, unscreened. All electrons are taken to have one mean free path λ, which isn't calculated. Correlations that make electrons heavier are left out."], "values": {"plasma_frequency_eV": 2.7, "rms_fermi_velocity_1e5_m_per_s": 3.68, "resistivity_times_mean_free_path_1e-16_ohm_m2": 27.2, "lowest_plasma_frequency_eV": 2.62, "highest_plasma_frequency_eV": 2.86, "resistivity_times_mean_free_path_along_best_axis_1e-16_ohm_m2": 24.9, "resistivity_times_mean_free_path_along_worst_axis_1e-16_ohm_m2": 28.5}, "structure": {"cell": {"a": 8.248, "c": 5.643}, "sites": [["Zr", "4d", "1/3", "2/3", 0], ["Zr", "6g", 0.2758, 0, 0.25], ["Zn", "2b", 0, 0, 0], ["As", "6g", 0.6177, 0, 0.25]], "relaxed_in": "r²SCAN", "starting_structure": "a guess, made by putting other elements into another crystal's structure, and relaxing or resizing it with learned potentials"}, "ground_state": {"method": "r²SCAN", "program": "dft", "energy_above_hull_meV_per_atom": 83, "magnetic_order": "none"}, "notes_on_the_results": {"notes": ["The plasma frequency is 2.62 eV in the ab plane and 2.86 along c, with a root mean square of 2.70. On their own k-mesh, these sums have 0.38 states per eV and atom at the Fermi level.", "The resistivity times λ is 28.5 × 10⁻¹⁶ Ω m² in the ab plane and 24.9 along c, with a harmonic mean of 27.2."]}, "run_times": {"this_property": ["r²SCAN single point with band energies, 7 runs (18 atoms, 175 k-points): from 11 s (bands at 35 k-points) to 97 s (bands at 320 k-points) on 16 vCPUs, summing to 4.7 min.", "BoltzTraP2, band interpolation and Boltzmann transport, 4 runs (18 atoms, 10 bands): from 3 s (35 irreducible k-points) to 4 s (360 irreducible k-points) on 4 vCPUs (AMD EPYC), summing to 13 s.", "Together these used 76 vCPU-minutes."]}}